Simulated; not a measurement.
{"formula": "Ag2HgSiS4", "space_group": "Pmn2_1", "property": "Seebeck coefficient against doping and temperature", "of": {"carriers": "holes"}, "method": {"name": "Boltzmann equation at a constant relaxation time, on HSE06's bands with spin–orbit coupling, as our own script fitted them to its levels and r²SCAN's", "program": "The DFT code and BoltzTraP2 26.3.1", "known_error": "In our tests on 16 doped crystals with gaps under 1 eV in r²SCAN, it missed 66 measured coefficients by 20 μV/K in the median, and nine in ten by under 70."}, "notes": ["BoltzTraP2 interpolated the bands from 99 k-points that symmetry leaves distinct, and misses further points near the edges by about 1 meV.", "Each mass is that of one parabolic band with as many holes and the same conductivity or Seebeck coefficient.", "The values without an axis are for grains of all orientations side by side.", "While one sign of carrier conducts, the coefficient depends on how the relaxation time changes with energy, and not on its length. The second set of values has scattering in proportion to the density of states, which in doped crystals missed measurements by more, nearly always falling short, and sometimes had the wrong sign.", "Doping only moves the Fermi level in the static crystal's bands, which is crude at 10²¹ per cm³. Phonon drag and polarons are left out, and whether the crystal can be so doped or so heated isn't calculated.", "The remaining notes are on the crystal's structure and ground state.", "r²SCAN puts Cu's and Ag's filled d levels too high, so such a compound's gap is typically 0.6 to 1.1 eV too narrow, and can close."], "caution": "Some of these results are doubtful; see the notes after them.", "structure": {"cell": {"a": 7.665, "b": 7.04, "c": 6.636}, "sites": [["Ag", "4b", 0.2412, 0.1707, 0], ["Hg", "2a", 0, 0.3673, 0.4858], ["Si", "2a", 0, 0.6756, 0.9825], ["S", "2a", 0, 0.3913, 0.8726], ["S", "2a", 0, 0.6852, 0.3037], ["S", "4b", 0.2252, 0.827, 0.8778]], "relaxed_in": "r²SCAN", "starting_structure": "a guess, made by putting other elements into another crystal's structure, and relaxing or resizing it with learned potentials"}, "values": {"net_doping_per_cm3": [1e+18, 1e+19, 1e+20, 1e+21], "seebeck_coefficient_microvolt_per_K": {"300 K": [500, 305, 132, 54], "600 K": [611, 414, 228, 95], "900 K": [681, 483, 291, 128]}, "seebeck_coefficient_with_scattering_by_density_of_states_microvolt_per_K": {"300 K": [440, 247, 81, 14], "600 K": [532, 334, 147, 24], "900 K": [592, 394, 202, 47]}, "seebeck_coefficient_by_axis_microvolt_per_K": {"a": {"300 K": [501, 306, 134, 52], "600 K": [612, 415, 229, 91], "900 K": [678, 480, 288, 120]}, "b": {"300 K": [493, 297, 122, 47], "600 K": [593, 396, 210, 92], "900 K": [667, 469, 278, 130]}, "c": {"300 K": [507, 312, 142, 63], "600 K": [630, 433, 248, 108], "900 K": [705, 507, 315, 149]}}, "conductivity_over_relaxation_time_1e18_per_ohm_m_s": {"300 K": [0.03, 0.29, 2.8, 20], "600 K": [0.025, 0.25, 2.4, 18], "900 K": [0.021, 0.21, 2.0, 16]}, "conductivity_over_relaxation_time_by_axis_1e18_per_ohm_m_s": {"a": {"300 K": [0.054, 0.53, 5.0, 38], "600 K": [0.046, 0.46, 4.4, 34], "900 K": [0.038, 0.38, 3.7, 29]}, "b": {"300 K": [0.022, 0.21, 1.9, 9.9], "600 K": [0.017, 0.17, 1.5, 9.6], "900 K": [0.013, 0.13, 1.2, 8.8]}, "c": {"300 K": [0.013, 0.13, 1.3, 12], "600 K": [0.013, 0.13, 1.3, 11], "900 K": [0.012, 0.12, 1.2, 10]}}, "undoped_seebeck_coefficient_microvolt_per_K": {"900 K": -634}, "undoped_seebeck_coefficient_with_scattering_by_density_of_states_microvolt_per_K": {"900 K": -924}, "undoped_seebeck_coefficient_by_axis_microvolt_per_K": {"a": {"900 K": -476}, "b": {"900 K": -720}, "c": {"900 K": -784}}, "undoped_conductivity_over_relaxation_time_1e18_per_ohm_m_s": {"900 K": 0.00017}, "undoped_conductivity_over_relaxation_time_by_axis_1e18_per_ohm_m_s": {"a": {"900 K": 0.00022}, "b": {"900 K": 0.00013}, "c": {"900 K": 0.00015}}, "undoped_carriers_of_each_sign_per_cm3": {"900 K": 1300000000000000.0}, "fermi_level_below_the_valence_band_top_eV": {"300 K": [-0.09, -0.02, 0.06, 0.24], "600 K": [-0.23, -0.11, 0.02, 0.22], "900 K": [-0.41, -0.24, -0.05, 0.19]}, "conductivity_mass_in_electron_masses": {"300 K": [0.95, 0.96, 1.0, 1.4], "600 K": [1.1, 1.1, 1.2, 1.5], "900 K": [1.3, 1.3, 1.4, 1.8]}, "seebeck_mass_in_electron_masses": {"300 K": [1.1, 1.1, 1.1, 1.8], "600 K": [1.2, 1.2, 1.3, 1.7], "900 K": [1.4, 1.4, 1.5, 1.6]}, "highest_power_factor_over_relaxation_time_1e10_W_per_m_K2_s": {"300 K": 6.1, "600 K": 17, "900 K": 27}, "doping_at_that_power_factor_per_cm3": {"300 K": 7e+20, "600 K": 6e+20, "900 K": 7e+20}, "seebeck_coefficient_at_that_power_factor_microvolt_per_K": {"300 K": 64, "600 K": 119, "900 K": 152}, "with_a_coefficient_of_at_least_100_microvolt_per_K": {"highest_power_factor_over_relaxation_time_1e10_W_per_m_K2_s": {"300 K": 4.8}, "doping_at_that_power_factor_per_cm3": {"300 K": 2e+20}, "seebeck_coefficient_at_that_power_factor_microvolt_per_K": {"300 K": 100}}, "gap_of_these_bands_eV": 1.65}, "ground_state": {"method": "r²SCAN", "program": "dft", "energy_above_hull_meV_per_atom": 0, "magnetic_order": "none"}, "notes_on_the_results": {"notes": ["The bands are r²SCAN's, corrected by a fit to HSE06's own levels at 38 k-points. Near the edges the fit misses a point that is left out of it by about 1 meV, on average.", "The bands have a gap of 1.65 eV, against a gap of 0.93 eV in r²SCAN with spin–orbit coupling.", "Within 0.3 eV of their top, the valence bands have maxima at Γ (one valley) and at Γ (one valley, 0.16 eV lower).", "The undoped values hang on the gap, and the coefficient above all on the assumption that electrons and holes have the same relaxation time. At 900 K they hold only for a perfect crystal, since a real one's defects can outnumber so few carriers. At 900 K the coefficient can be tens of μV/K off, since the sums count no state over 18 kT from the Fermi level. At 300 and 600 K the gap is too wide for the sums to give them.", "The highest power factor is sought among the dopings of 10¹⁷ to 10²¹ per cm³ that give the coefficient the carriers' own sign, and leave the Fermi level within 0.5 eV of the gap. At 300 K its coefficient is under 100 μV/K in size, so the carriers' own conduction of heat would leave a poor thermoelectric."]}, "run_times": {"this_property": ["r²SCAN+SOC single point with band energies, 4 runs (16 atoms, 54 k-points): from 29 s (bands at 8 k-points) to 71 s (bands at 59 k-points) on 16 vCPUs (Intel Xeon), summing to 3.7 min.", "Gaussian-process model of a hybrid's correction to the bands, 3 runs: 1 s each on 4 vCPUs (AMD EPYC), summing to 3 s.", "HSE06+SOC single point with band energies, 5 runs (16 atoms, 3×3×3 k-mesh, bands at 6 k-points, light settings): 3.0 to 4.9 min each on 32 vCPUs (Intel Xeon), summing to 20 min.", "BoltzTraP2, band interpolation and Boltzmann transport (16 atoms, 16 bands, 99 irreducible k-points): 3 s on 4 vCPUs (AMD EPYC).", "BoltzTraP2, band interpolation and search for valleys (16 atoms, 16 bands, 99 irreducible k-points): 2 s on 4 vCPUs (AMD EPYC).", "Together these used 11 vCPU-hours."]}}